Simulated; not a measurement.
{"formula": "Hg3PaCl6", "space_group": "C2/m", "property": "plasma frequency and Fermi velocity", "method": {"name": "r²SCAN+rVV10", "program": "The DFT code and BoltzTraP2 26.3.1", "known_error": "In our tests on 28 metals, its plasma frequencies missed the measured ones by 13% in the median and were mostly too high, most of all in the magnets Fe and FeSn, at 1.7 and 2.6 times the measured."}, "notes": ["BoltzTraP2 interpolated the bands from 10999 irreducible k-points. The sums over the Fermi surface are at 300 K, without spin–orbit coupling. The plasma frequency is Drude's, unscreened. All electrons are taken to have one mean free path λ, which isn't calculated. Correlations that make electrons heavier are left out.", "In reality an actinide's 5f bands are much changed by spin–orbit coupling and by correlation, which are left out, so these figures are only a rough guide wherever those bands reach the Fermi level.", "The remaining notes are on the crystal's structure and ground state.", "Few compounds of Pa have been made, so a missing competing phase is likelier than usual."], "caution": "Some of these results are doubtful; see the notes after them.", "structure": {"cell": {"a": 11.348, "b": 8.954, "c": 8.058, "beta": 128.97}, "sites": [["Hg", "2a", 0, 0, 0], ["Hg", "4i", 0.0092, 0, 0.3408], ["Pa", "2d", 0, 0.5, 0.5], ["Cl", "4i", 0.4132, 0, 0.7225], ["Cl", "8j", 0.1965, 0.2968, 0.7382]], "relaxed_in": "r²SCAN+rVV10", "starting_structure": "a guess, made by putting other elements into another crystal's structure, and relaxing or resizing it with learned potentials"}, "values": {"plasma_frequency_eV": 2.98, "rms_fermi_velocity_1e5_m_per_s": 13.9, "resistivity_times_mean_free_path_1e-16_ohm_m2": 76.4, "lowest_plasma_frequency_eV": 0.12, "highest_plasma_frequency_eV": 5.16, "resistivity_times_mean_free_path_along_best_axis_1e-16_ohm_m2": 25.5, "resistivity_times_mean_free_path_along_worst_axis_1e-16_ohm_m2": null}, "ground_state": {"method": "r²SCAN+rVV10", "program": "dft", "energy_above_hull_meV_per_atom": 0, "magnetic_order": "none"}, "notes_on_the_results": {"notes": ["The plasma frequency is 5.16 eV along c, 0.12 normal to the bc plane and 0.12 along b, with a root mean square of 2.98. On their own k-mesh, these sums have 0.056 states per eV and atom at the Fermi level.", "The resistivity times λ is 25.5 × 10⁻¹⁶ Ω m² along c, 48000 normal to the bc plane and 52000 along b, with a harmonic mean of 76.4. A product of over 999 isn't given as a value, since it is only rough, and the k-mesh's noise can make it far too low.", "A plasma frequency under 0.2 eV may be mostly the k-mesh's noise.", "Its free electrons move almost only along one direction. Such a metal often opens a gap by a Peierls distortion, which needs a larger cell or less symmetry than the relaxation allows.", "The remaining notes are on the crystal's structure and ground state.", "The crystal's relaxation began in space group P2_1/c with 20 atoms in the primitive cell, and ended within 0.03 Å of the higher symmetry of space group C2/m.", "r²SCAN puts the filled 5f levels of protactinium too high and the empty ones too low, which can close a gap. Such salts are usually insulators, so the real crystal may well have a gap."]}, "run_times": {"this_property": ["r²SCAN+rVV10 single point with band energies, 19 runs (10 atoms, 150 k-points): from 7 s (bands at 76 k-points) to 85 s (bands at 1,305 k-points) on 16 vCPUs, summing to 16 min.", "BoltzTraP2, band interpolation and Boltzmann transport, 4 runs (10 atoms, 1 band): from 4 s (76 irreducible k-points) to 9 s (1,379 irreducible k-points) on 4 vCPUs (AMD EPYC), summing to 23 s.", "BoltzTraP2, band interpolation and Boltzmann transport, 2 runs (10 atoms, 1 band): 36 s (3,914 irreducible k-points) and 5.2 min (10,999 irreducible k-points) on 32 vCPUs.", "Together these used 7.4 vCPU-hours."]}}